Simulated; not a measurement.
{"subject": "Diffusion of Al along the Σ5 (310)[001] symmetric tilt boundary of Ir (fcc)", "series": ["Solutes and the host's own atoms diffusing along the Σ5 (310)[001] symmetric tilt boundary of Ir (fcc), in which the moving element changes", "Diffusion of Al along grain boundaries of Ir (fcc), in which the boundary changes", "Diffusion of Al along the Σ5 (310)[001] symmetric tilt boundary of metals, in which the host changes"], "method": "Plane-wave PAW r²SCAN, at a cutoff of 570 eV, with no spin–orbit coupling, zero-point energy, tunnelling or entropy. The periodic cell has 176 sites and one defect, 9.8 Å from its images. Its size is fixed, as are the atoms at its second boundary, 13.8 Å away. The perfect crystal's cell has 108 sites, and meshes that are about as dense. A learned potential proposed the defect's forms and the hops between them, some of several atoms at once, within about 4.5 Å of the boundary. An optimiser of ours then relaxed on r²SCAN's forces the forms that might be lowest, and the forms and saddles of the lowest routes, aiming at 0.03 eV/Å, on 4 k-points and with a Gaussian smearing of 0.25 eV. Those runs had no spin. It passed by those of the host's hops that the potential, corrected by the case's DFT results, put about 0.3 eV or more under their route's top. For some lesser hop it found only a path that stays under the route's top, and no saddle. Hops in which atoms pass from site to site in a ring round the cell were left out. Each relaxed hop was traced from end to end, in steps that move no atom by more than about 1 Å, so a short one may have no points but its ends and its top. No frequencies were calculated. Each energy is a single point on 23 k-points, with a search for lower electronic states, extrapolated from a smearing of 0.15 eV. There the program solves a few k-points and interpolates to the rest, and the search's trials take a coarser mesh. The other methods are such single points on r²SCAN's deciding structures, on 23 k-points, scaled to their own volume of Ir: PBEsol (330 eV, lengths × 0.9959) and RPBE (330 eV, lengths × 1.011). Lengths, charges and moments are r²SCAN's. A route is a chain of hops that carries Al on without end, at least partly along the named direction, and its migration barrier is its highest point over that defect's lowest form. A guest and its vacancy or extra atom travel together, within about half the cell's width, so routes on which they part are left out. Each activation energy counts from the lowest state in its own cell, so where the boundary binds the mover it can have a higher one than the crystal and still carry more. An activation energy adds the cost of forming that defect from the lowest state of Al in the same cell, with the host's atoms taken from or given to the perfect crystal.", "known_errors": "In random cases without a gap, a second search, twice as hard and on another potential, changed the easiest direction's value by 0.03 eV on average (2% of the mean value), and by over 0.1 eV in 4 of 32, and the other direction's by 0.02 eV on average (1% of the mean value), and by over 0.1 eV in 3 of 32. In tests, mostly of metals' grain boundaries, a new search in a cell of about twice the area changed the easiest direction's value by 0.15 eV on average (8% of the mean value), and by over 0.1 eV in 7 of 12, and the other direction's by 0.13 eV on average (6% of the mean value), and by over 0.1 eV in 3 of 11. One ordered boundary or interface at 0 K isn't a real one, which is more disordered and has many routes.", "lab_check": "This sort missed its lab check, of activation energies in metals. Differences between guests in one metal were off by 0.41 eV, or 148% of their measured size. Differences between metals' self-diffusion were off by 0.50 eV, or 54% of their measured size. Most guests' measurements are of the triple product, which includes segregation, and were compared with the route's top over the guest in the perfect crystal. The median of three of our higher-energy boundaries stood for a polycrystal. Each was taken in its easiest direction, though a real polycrystal needs the harder ones too.", "clean_boundary": {"method": "r²SCAN", "crystal": "fcc", "sigma": 5, "disorientation_deg": 36.87, "energy_J_m2": 1.66, "excess_volume_A": 0.41, "work_of_separation_J_m2": 5.01, "roomiest_hole_radius_A": 2.13, "roomiest_hole_radius_in_the_bulk_A": 1.92, "repeat_in_coincidence_cells": 1, "found_by": "A search of 1,660 trials on interatomic potentials, ranked by the learned PET-MAD, varied the grains' slide, the boundary's number of atoms and its repeat, at the crystal's composition. r²SCAN relaxed the lowest candidates, and this is the lowest of those that ended soundly, or the simplest that ties with it."}, "in_the_perfect_crystal": [{"defect": "Al on a site", "searched": {"PET-MAD": {"starts": 5, "forms": 1}, "r²SCAN": {"forms": 1}}, "forms": [{"form": "A", "Al": {"neighbours_A": {"Ir": [2.71, 2.71, 2.71, 2.71, 2.71, 2.71, 2.71, 2.71, 2.71, 2.71, 2.71, 2.71]}, "next_atom_beyond_those_A": 3.83, "Voronoi_volume_A3": 14.1, "from_the_nearest_Ir_site_A": 0.0, "Bader_charge_e": 2.32}, "over_the_lowest_form_eV": {"r²SCAN": 0.0}}], "lowest_form_over_the_lowest_state_of_Al_here_eV": {"r²SCAN": 0.0, "PBEsol": 0.0, "RPBE": 0.0}}, {"defect": "Al in place of Ir, with one Ir vacancy", "searched": {"PET-MAD": {"starts": 20, "forms": 4, "paths": 6}, "r²SCAN": {"forms": 3, "paths": 2}}, "forms": [{"form": "A", "Al": {"neighbours_A": {"Ir": [2.69, 2.69, 2.69, 2.69, 2.71, 2.71, 2.71, 2.73, 2.73, 2.73, 2.73, 2.78]}, "next_atom_beyond_those_A": 3.79, "Voronoi_volume_A3": 14.2, "from_the_nearest_Ir_site_A": 0.05, "Bader_charge_e": 2.32}, "emptiest_Ir_site_before_it_was_emptied": {"neighbours_A": {"Ir": [2.72, 2.72, 2.72, 2.72, 2.72, 2.72, 2.72, 2.72, 2.72, 2.72, 2.72, 2.72]}, "next_atom_beyond_those_A": 3.84, "Voronoi_volume_A3": 14.2}, "nearest_atom_to_that_site_now_A": 2.67, "Al_to_that_A": 5.38, "over_the_lowest_form_eV": {"r²SCAN": 0.0}}, {"form": "B", "Al": {"neighbours_A": {"Ir": [2.65, 2.65, 2.65, 2.65, 2.69, 2.7, 2.77, 2.77, 2.77, 2.77, 2.81]}, "next_atom_beyond_those_A": 3.72, "Voronoi_volume_A3": 15.4, "from_the_nearest_Ir_site_A": 0.12, "Bader_charge_e": 2.27}, "emptiest_Ir_site_before_it_was_emptied": {"neighbours_A": {"Ir": [2.72, 2.72, 2.72, 2.72, 2.72, 2.72, 2.72, 2.72, 2.72, 2.72, 2.72, 2.72]}, "next_atom_beyond_those_A": 3.84, "Voronoi_volume_A3": 14.2}, "nearest_atom_to_that_site_now_A": 2.6, "Al_to_that_A": 2.6, "over_the_lowest_form_eV": {"r²SCAN": 0.11}}], "lowest_form_over_the_lowest_state_of_Al_here_eV": {"r²SCAN": 1.61, "PBEsol": 1.85, "RPBE": 1.52}, "main_hops": [{"hop": 1, "between_forms": ["B", "B"], "atoms_that_move_A": [["Al", 2.48]], "Al_at_the_top": {"neighbours_A": {"Ir": [2.42, 2.42, 2.42, 2.42]}, "next_atom_beyond_those_A": 2.98, "Voronoi_volume_A3": 17.5, "Bader_charge_e": 2.24}, "top_over_its_two_ends_eV": {"r²SCAN": [0.69, 0.69]}, "top_over_the_lowest_form_eV": {"r²SCAN": 0.81}}, {"hop": 2, "between_forms": ["B", "B"], "atoms_that_move_A": [["Ir", 2.68]], "Ir_at_the_top": {"neighbours_A": {"Al": [2.41], "Ir": [2.46, 2.5, 2.58, 2.8, 2.8, 3.06, 3.07]}, "next_atom_beyond_those_A": 3.48, "Voronoi_volume_A3": 17.8, "Bader_charge_e": -0.36}, "top_over_its_two_ends_eV": {"r²SCAN": [2.39, 2.39]}, "top_over_the_lowest_form_eV": {"r²SCAN": 2.5}}], "lowest_route_in_any_direction": {"hops_in_a_repeat": 4, "repeat_A": 2.72, "highest_hop": 2, "migration_barrier_eV": {"r²SCAN": 2.5, "PBEsol": 2.6, "RPBE": 2.33}}}, {"defect": "Al as an interstitial, or on a site beside an interstitial Ir atom", "not_calculated": "The learned potential put this defect's forms, and any routes that it found, over 1 eV above another's."}], "at_the_boundary": [{"defect": "Al on a site", "searched": {"PET-MAD": {"starts": 23, "forms": 7}, "r²SCAN": {"forms": 4}}, "forms": [{"form": "A", "Al": {"height_A": 1.84, "neighbours_A": {"Ir": [2.45, 2.56, 2.61, 2.61, 2.65, 2.67, 2.74, 2.74, 2.76, 2.76]}, "next_atom_beyond_those_A": 3.7, "Voronoi_volume_A3": 14.6, "from_the_nearest_Ir_site_A": 0.04, "Bader_charge_e": 2.28}, "over_the_lowest_form_eV": {"r²SCAN": 0.0}}], "lowest_form_over_the_lowest_state_of_Al_here_eV": {"r²SCAN": 0.0, "PBEsol": 0.0, "RPBE": 0.0}}, {"defect": "Al in place of Ir, with one Ir vacancy", "searched": {"PET-MAD": {"starts": 169, "forms": 245, "paths": 1113}, "r²SCAN": {"forms": 39, "paths": 19, "further_tops_looked_at": 34}}, "forms": [{"form": "A", "Al": {"height_A": 1.88, "neighbours_A": {"Ir": [2.45, 2.59, 2.59, 2.6, 2.64, 2.66, 2.74, 2.74, 2.78, 2.78]}, "next_atom_beyond_those_A": 3.64, "Voronoi_volume_A3": 14.6, "from_the_nearest_Ir_site_A": 0.11, "Bader_charge_e": 2.28}, "emptiest_Ir_site_before_it_was_emptied": {"height_A": 4.19, "neighbours_A": {"Ir": [2.68, 2.7, 2.7, 2.7, 2.7, 2.7, 2.71, 2.72, 2.72, 2.73, 2.75, 2.75]}, "next_atom_beyond_those_A": 3.76, "Voronoi_volume_A3": 14.1}, "nearest_atom_to_that_site_now_A": 2.58, "Al_to_that_A": 5.29, "over_the_lowest_form_eV": {"r²SCAN": 0.0}}, {"form": "B", "Al": {"height_A": 1.95, "neighbours_A": {"Ir": [2.52, 2.53, 2.55, 2.55, 2.66, 2.71, 2.71, 2.83, 2.83]}, "next_atom_beyond_those_A": 3.57, "Voronoi_volume_A3": 16.0, "from_the_nearest_Ir_site_A": 0.14, "Bader_charge_e": 2.25}, "emptiest_Ir_site_before_it_was_emptied": {"height_A": 4.19, "neighbours_A": {"Ir": [2.68, 2.7, 2.7, 2.7, 2.7, 2.7, 2.71, 2.72, 2.72, 2.73, 2.75, 2.75]}, "next_atom_beyond_those_A": 3.76, "Voronoi_volume_A3": 14.1}, "nearest_atom_to_that_site_now_A": 2.54, "Al_to_that_A": 2.54, "over_the_lowest_form_eV": {"r²SCAN": 0.02}}, {"form": "C", "Al": {"height_A": 1.86, "neighbours_A": {"Ir": [2.45, 2.56, 2.6, 2.62, 2.64, 2.65, 2.74, 2.75, 2.77, 2.78]}, "next_atom_beyond_those_A": 3.68, "Voronoi_volume_A3": 14.6, "from_the_nearest_Ir_site_A": 0.06, "Bader_charge_e": 2.28}, "emptiest_Ir_site_before_it_was_emptied": {"height_A": 4.19, "neighbours_A": {"Ir": [2.68, 2.7, 2.7, 2.7, 2.7, 2.7, 2.71, 2.72, 2.72, 2.73, 2.75, 2.75]}, "next_atom_beyond_those_A": 3.76, "Voronoi_volume_A3": 14.1}, "nearest_atom_to_that_site_now_A": 2.58, "Al_to_that_A": 4.68, "over_the_lowest_form_eV": {"r²SCAN": 0.07}}, {"form": "D", "Al": {"height_A": 1.85, "neighbours_A": {"Ir": [2.46, 2.57, 2.58, 2.63, 2.63, 2.65, 2.72, 2.75, 2.79]}, "next_atom_beyond_those_A": 3.67, "Voronoi_volume_A3": 16.2, "from_the_nearest_Ir_site_A": 0.08, "Bader_charge_e": 2.24}, "emptiest_Ir_site_before_it_was_emptied": {"height_A": 1.09, "neighbours_A": {"Ir": [2.72, 2.72, 2.72, 2.74, 2.74, 2.74, 2.77, 2.77, 2.78, 2.78]}, "next_atom_beyond_those_A": 3.46, "Voronoi_volume_A3": 16.6}, "nearest_atom_to_that_site_now_A": 2.67, "Al_to_that_A": 2.68, "over_the_lowest_form_eV": {"r²SCAN": 0.26}}, {"form": "E", "Al": {"height_A": 1.84, "neighbours_A": {"Ir": [2.44, 2.57, 2.59, 2.61, 2.63, 2.64, 2.73, 2.75, 2.79, 2.81]}, "next_atom_beyond_those_A": 3.68, "Voronoi_volume_A3": 14.6, "from_the_nearest_Ir_site_A": 0.05, "Bader_charge_e": 2.28}, "emptiest_Ir_site_before_it_was_emptied": {"height_A": 1.81, "neighbours_A": {"Ir": [2.5, 2.64, 2.65, 2.65, 2.67, 2.68, 2.71, 2.71, 2.74, 2.74]}, "next_atom_beyond_those_A": 3.69, "Voronoi_volume_A3": 14.9}, "nearest_atom_to_that_site_now_A": 2.28, "Al_to_that_A": 3.83, "over_the_lowest_form_eV": {"r²SCAN": 0.26}}, {"form": "F", "Al": {"height_A": 0.9, "neighbours_A": {"Ir": [2.64, 2.69, 2.69, 2.7, 2.76, 2.79, 2.82, 2.83, 2.84, 2.87]}, "next_atom_beyond_those_A": 3.26, "Voronoi_volume_A3": 16.5, "from_the_nearest_Ir_site_A": 0.2, "Bader_charge_e": 2.16}, "emptiest_Ir_site_before_it_was_emptied": {"height_A": 1.81, "neighbours_A": {"Ir": [2.5, 2.64, 2.65, 2.65, 2.67, 2.68, 2.71, 2.71, 2.74, 2.74]}, "next_atom_beyond_those_A": 3.69, "Voronoi_volume_A3": 14.9}, "nearest_atom_to_that_site_now_A": 2.27, "Al_to_that_A": 3.53, "over_the_lowest_form_eV": {"r²SCAN": 0.49}}, {"form": "G", "Al": {"height_A": 0.52, "neighbours_A": {"Ir": [2.55, 2.55, 2.65, 2.65, 2.72, 2.8, 2.92, 3.15]}, "next_atom_beyond_those_A": 3.23, "Voronoi_volume_A3": 18.2, "from_the_nearest_Ir_site_A": 1.16, "Bader_charge_e": 2.13}, "emptiest_Ir_site_before_it_was_emptied": {"height_A": 0.59, "neighbours_A": {"Ir": [2.5, 2.63, 2.63, 2.64, 2.66, 2.77, 2.77, 2.78, 2.78]}, "next_atom_beyond_those_A": 3.26, "Voronoi_volume_A3": 15.4}, "nearest_atom_to_that_site_now_A": 1.73, "Al_to_that_A": 1.73, "host_atoms_well_off_their_sites": 1, "over_the_lowest_form_eV": {"r²SCAN": 0.79}}, {"form": "H", "Al": {"height_A": 1.14, "neighbours_A": {"Ir": [2.43, 2.46, 2.5, 2.59, 2.59, 2.65]}, "next_atom_beyond_those_A": 3.05, "Voronoi_volume_A3": 17.0, "from_the_nearest_Ir_site_A": 1.62, "Bader_charge_e": 2.19}, "emptiest_Ir_site_before_it_was_emptied": {"height_A": 1.81, "neighbours_A": {"Ir": [2.5, 2.64, 2.65, 2.65, 2.67, 2.68, 2.71, 2.71, 2.74, 2.74]}, "next_atom_beyond_those_A": 3.69, "Voronoi_volume_A3": 14.9}, "nearest_atom_to_that_site_now_A": 2.05, "Al_to_that_A": 2.05, "host_atoms_well_off_their_sites": 1, "over_the_lowest_form_eV": {"r²SCAN": 0.87}}, {"form": "I", "Al": {"height_A": 1.84, "neighbours_A": {"Ir": [2.44, 2.55, 2.58, 2.62, 2.63, 2.65, 2.73, 2.73, 2.79]}, "next_atom_beyond_those_A": 3.2, "Voronoi_volume_A3": 15.0, "from_the_nearest_Ir_site_A": 0.1, "Bader_charge_e": 2.26}, "emptiest_Ir_site_before_it_was_emptied": {"height_A": 0.59, "neighbours_A": {"Ir": [2.5, 2.63, 2.63, 2.64, 2.66, 2.77, 2.77, 2.78, 2.78]}, "next_atom_beyond_those_A": 3.26, "Voronoi_volume_A3": 15.4}, "nearest_atom_to_that_site_now_A": 1.99, "Al_to_that_A": 4.56, "host_atoms_well_off_their_sites": 1, "over_the_lowest_form_eV": {"r²SCAN": 0.98}}], "lowest_form_over_the_lowest_state_of_Al_here_eV": {"r²SCAN": 1.3, "PBEsol": 1.56, "RPBE": 1.26}, "main_hops": [{"hop": 1, "between_forms": ["E", "H"], "atoms_that_move_A": [["Al", 2.04], ["Ir", 1.07]], "Al_at_the_top": {"height_A": 1.46, "neighbours_A": {"Ir": [2.36, 2.4, 2.49, 2.61, 2.76, 2.78]}, "next_atom_beyond_those_A": 3.09, "Voronoi_volume_A3": 17.1, "Bader_charge_e": 2.18}, "top_over_its_two_ends_eV": {"r²SCAN": [0.88, 0.27]}, "top_over_the_lowest_form_eV": {"r²SCAN": 1.14}}, {"hop": 2, "between_forms": ["D", "I"], "atoms_that_move_A": [["Ir", 2.01]], "Ir_at_the_top": {"height_A": 0.15, "neighbours_A": {"Ir": [2.42, 2.52, 2.57, 2.7, 2.82, 2.9]}, "next_atom_beyond_those_A": 3.2, "Voronoi_volume_A3": 19.4, "Bader_charge_e": 0.02}, "top_over_its_two_ends_eV": {"r²SCAN": [1.25, 0.53]}, "top_over_the_lowest_form_eV": {"r²SCAN": 1.51}}, {"hop": 3, "between_forms": ["F", "G"], "atoms_that_move_A": [["Ir", 2.11], ["Al", 1.05], ["Ir", 0.96]], "Al_at_the_top": {"height_A": 0.97, "neighbours_A": {"Ir": [2.69, 2.7, 2.7, 2.73, 2.75, 2.8, 2.81, 2.84, 2.87, 2.87]}, "next_atom_beyond_those_A": 3.34, "Voronoi_volume_A3": 16.8, "Bader_charge_e": 2.11}, "top_over_its_two_ends_eV": {"r²SCAN": [1.26, 0.96]}, "top_over_the_lowest_form_eV": {"r²SCAN": 1.75}}], "lowest_route_along_[001]": {"hops_in_a_repeat": 12, "repeat_A": {"[001]": 3.85, "[1-30]": 0.0}, "highest_hop": 2, "migration_barrier_eV": {"r²SCAN": 1.51, "PBEsol": 1.46, "RPBE": 1.31}}, "lowest_route_along_[1-30]": {"hops_in_a_repeat": 26, "repeat_A": {"[001]": 7.69, "[1-30]": 6.08}, "highest_hop": 3, "migration_barrier_eV": {"r²SCAN": 1.75, "PBEsol": 1.54, "RPBE": 1.47}}}, {"defect": "Al as an interstitial, or on a site beside an interstitial Ir atom", "searched": {"PET-MAD": {"starts": 143, "forms": 60, "paths": 1373}, "r²SCAN": {"forms": 14, "paths": 12, "further_tops_looked_at": 16}}, "forms": [{"form": "A", "Al": {"height_A": 0.82, "neighbours_A": {"Ir": [2.38, 2.38, 2.47, 2.48, 2.52, 2.52, 2.57, 2.75]}, "next_atom_beyond_those_A": 3.18, "Voronoi_volume_A3": 13.5, "from_the_nearest_Ir_site_A": 1.64, "Bader_charge_e": 2.29}, "host_atoms_well_off_their_sites": 1, "over_the_lowest_form_eV": {"r²SCAN": 0.0}}, {"form": "B", "Al": {"height_A": 1.31, "neighbours_A": {"Ir": [2.44, 2.45, 2.52, 2.56, 2.63, 2.64, 2.85, 2.86, 3.02]}, "next_atom_beyond_those_A": 3.26, "Voronoi_volume_A3": 15.2, "from_the_nearest_Ir_site_A": 1.43, "Bader_charge_e": 2.23}, "Ir_atom_farthest_off_a_site": {"height_A": 1.23, "neighbours_A": {"Ir": [2.46, 2.53, 2.55, 2.56, 2.66, 2.78, 2.83, 2.94, 3.18], "Al": [2.63]}, "next_atom_beyond_those_A": 3.51, "Voronoi_volume_A3": 15.1, "from_the_nearest_Ir_site_A": 1.48}, "Al_to_that_A": 2.63, "host_atoms_well_off_their_sites": 3, "over_the_lowest_form_eV": {"r²SCAN": 0.57}}, {"form": "C", "Al": {"height_A": 1.75, "neighbours_A": {"Ir": [2.41, 2.48, 2.52, 2.53, 2.53, 2.63, 2.71, 2.75, 2.85, 3.1]}, "next_atom_beyond_those_A": 3.47, "Voronoi_volume_A3": 14.1, "from_the_nearest_Ir_site_A": 0.38, "Bader_charge_e": 2.3}, "Ir_atom_farthest_off_a_site": {"height_A": 0.24, "neighbours_A": {"Ir": [2.44, 2.53, 2.54, 2.57, 2.58, 2.63, 2.71, 2.86, 2.87, 2.9]}, "next_atom_beyond_those_A": 3.45, "Voronoi_volume_A3": 14.4, "from_the_nearest_Ir_site_A": 1.64}, "Al_to_that_A": 4.19, "host_atoms_well_off_their_sites": 3, "over_the_lowest_form_eV": {"r²SCAN": 0.76}}, {"form": "D", "Al": {"height_A": 1.87, "neighbours_A": {"Ir": [2.47, 2.52, 2.58, 2.61, 2.63, 2.67, 2.74, 2.74, 2.78, 2.79]}, "next_atom_beyond_those_A": 3.7, "Voronoi_volume_A3": 14.6, "from_the_nearest_Ir_site_A": 0.14, "Bader_charge_e": 2.28}, "Ir_atom_farthest_off_a_site": {"height_A": 0.29, "neighbours_A": {"Ir": [2.4, 2.53, 2.54, 2.56, 2.56, 2.63, 2.68, 2.88, 2.91, 2.92]}, "next_atom_beyond_those_A": 3.39, "Voronoi_volume_A3": 14.2, "from_the_nearest_Ir_site_A": 1.73}, "Al_to_that_A": 6.01, "host_atoms_well_off_their_sites": 3, "over_the_lowest_form_eV": {"r²SCAN": 0.98}}, {"form": "E", "Al": {"height_A": 1.74, "neighbours_A": {"Ir": [2.51, 2.56, 2.7, 2.7, 2.71, 2.74, 2.74, 2.74, 2.74, 2.75]}, "next_atom_beyond_those_A": 3.66, "Voronoi_volume_A3": 15.3, "from_the_nearest_Ir_site_A": 0.08, "Bader_charge_e": 2.26}, "Ir_atom_farthest_off_a_site": {"height_A": 1.21, "neighbours_A": {"Ir": [2.48, 2.54, 2.56, 2.58, 2.62, 2.68, 2.79, 2.87, 2.9, 3.19]}, "next_atom_beyond_those_A": 3.52, "Voronoi_volume_A3": 15.3, "from_the_nearest_Ir_site_A": 1.47}, "Al_to_that_A": 4.61, "host_atoms_well_off_their_sites": 4, "over_the_lowest_form_eV": {"r²SCAN": 1.01}}, {"form": "F", "Al": {"height_A": 1.04, "neighbours_A": {"Ir": [2.63, 2.64, 2.73, 2.77, 2.77, 2.78, 2.79, 2.8, 2.81, 2.81]}, "next_atom_beyond_those_A": 3.42, "Voronoi_volume_A3": 16.5, "from_the_nearest_Ir_site_A": 0.08, "Bader_charge_e": 2.16}, "Ir_atom_farthest_off_a_site": {"height_A": 0.22, "neighbours_A": {"Ir": [2.37, 2.54, 2.55, 2.58, 2.59, 2.6, 2.6, 2.79, 2.8, 3.03]}, "next_atom_beyond_those_A": 3.54, "Voronoi_volume_A3": 14.0, "from_the_nearest_Ir_site_A": 1.53}, "Al_to_that_A": 4.56, "host_atoms_well_off_their_sites": 2, "over_the_lowest_form_eV": {"r²SCAN": 1.26}}, {"form": "G", "Al": {"height_A": 1.07, "neighbours_A": {"Ir": [2.62, 2.68, 2.69, 2.69, 2.73, 2.76, 2.76, 2.77, 2.8, 2.87, 3.14]}, "next_atom_beyond_those_A": 3.53, "Voronoi_volume_A3": 15.8, "from_the_nearest_Ir_site_A": 0.08, "Bader_charge_e": 2.2}, "Ir_atom_farthest_off_a_site": {"height_A": 1.15, "neighbours_A": {"Ir": [2.49, 2.53, 2.55, 2.57, 2.6, 2.61, 2.74, 2.78, 3.04, 3.08]}, "next_atom_beyond_those_A": 3.43, "Voronoi_volume_A3": 14.9, "from_the_nearest_Ir_site_A": 1.61}, "Al_to_that_A": 4.37, "host_atoms_well_off_their_sites": 4, "over_the_lowest_form_eV": {"r²SCAN": 1.38}}], "lowest_form_over_the_lowest_state_of_Al_here_eV": {"r²SCAN": 0.72, "PBEsol": 0.76, "RPBE": 0.66}, "main_hops": [{"hop": 1, "between_forms": ["C", "B"], "atoms_that_move_A": [["Ir", 1.32], ["Ir", 1.31], ["Al", 1.17]], "Al_at_the_top": {"height_A": 1.73, "neighbours_A": {"Ir": [2.41, 2.47, 2.52, 2.53, 2.53, 2.62, 2.72, 2.76, 2.89]}, "next_atom_beyond_those_A": 3.12, "Voronoi_volume_A3": 14.1, "Bader_charge_e": 2.3}, "top_over_its_two_ends_eV": {"r²SCAN": [0.24, 0.43]}, "top_over_the_lowest_form_eV": {"r²SCAN": 1.0}}, {"hop": 2, "between_forms": ["E", "D"], "atoms_that_move_A": [["Ir", 1.39], ["Ir", 1.29], ["Ir", 1.27], ["Ir", 0.89]], "Ir_at_the_top": {"height_A": 0.48, "neighbours_A": {"Ir": [2.56, 2.59, 2.64, 2.7, 2.75, 2.77, 2.98, 3.02, 3.06, 3.12, 3.12, 3.14, 3.18]}, "next_atom_beyond_those_A": 3.56, "Voronoi_volume_A3": 16.3, "Bader_charge_e": 0.04}, "top_over_its_two_ends_eV": {"r²SCAN": [0.43, 0.46]}, "top_over_the_lowest_form_eV": {"r²SCAN": 1.44}}, {"hop": 3, "between_forms": ["one that isn't listed", "one that isn't listed"], "atoms_that_move_A": [["Ir", 1.54], ["Ir", 1.43], ["Ir", 1.32], ["Ir", 1.25], ["Al", 0.97]], "Al_at_the_top": {"height_A": 0.71, "neighbours_A": {"Ir": [2.62, 2.65, 2.66, 2.73, 2.82, 2.85, 2.92, 2.94, 3.01, 3.18, 3.27, 3.28, 3.3, 3.3]}, "next_atom_beyond_those_A": 3.82, "Voronoi_volume_A3": 17.0, "Bader_charge_e": 2.13}, "top_over_the_lowest_form_eV": {"r²SCAN": 1.59}}, {"hop": 4, "between_forms": ["one that isn't listed", "one that isn't listed"], "atoms_that_move_A": [["Ir", 1.46], ["Ir", 1.39], ["Ir", 1.38], ["Ir", 1.33], ["Ir", 0.8]], "Ir_at_the_top": {"height_A": 1.7, "neighbours_A": {"Ir": [2.47, 2.49, 2.52, 2.57, 2.61, 2.69, 2.74, 2.92]}, "next_atom_beyond_those_A": 3.13, "Voronoi_volume_A3": 15.3, "Bader_charge_e": 0.0}, "top_over_the_lowest_form_eV": {"r²SCAN": 1.59}}, {"hop": 5, "between_forms": ["F", "G"], "atoms_that_move_A": [["Ir", 1.31], ["Ir", 1.06]], "Ir_at_the_top": {"height_A": 0.52, "neighbours_A": {"Ir": [2.61, 2.65, 2.68, 2.72, 2.75, 2.88, 2.97, 2.99, 3.04, 3.09, 3.18, 3.18, 3.21]}, "next_atom_beyond_those_A": 3.5, "Voronoi_volume_A3": 16.8, "Bader_charge_e": 0.05}, "top_over_its_two_ends_eV": {"r²SCAN": [0.37, 0.25]}, "top_over_the_lowest_form_eV": {"r²SCAN": 1.63}}], "lowest_route_along_[001]": {"hops_in_a_repeat": 8, "repeat_A": {"[001]": 3.84, "[1-30]": 0.0}, "highest_hop": 2, "migration_barrier_eV": {"r²SCAN": 1.44, "PBEsol": 1.44, "RPBE": 1.29}}, "lowest_route_along_[1-30]": {"hops_in_a_repeat": 16, "repeat_A": {"[001]": 0.0, "[1-30]": 6.08}, "highest_hop": 5, "migration_barrier_eV": {"r²SCAN": 1.63, "PBEsol": 1.56, "RPBE": 1.41}}}], "result": {"in the perfect crystal": {"carried_in_r²SCAN_by": "Al in place of Ir, with one Ir vacancy", "activation_energy_eV": {"r²SCAN": 4.11, "PBEsol": 4.45, "RPBE": 3.85}}, "along [001]": {"carried_in_r²SCAN_by": "Al as an interstitial, or on a site beside an interstitial Ir atom", "activation_energy_eV": {"r²SCAN": 2.16, "PBEsol": 2.19, "RPBE": 1.95}}, "along [1-30]": {"carried_in_r²SCAN_by": "Al as an interstitial, or on a site beside an interstitial Ir atom", "activation_energy_eV": {"r²SCAN": 2.35, "PBEsol": 2.32, "RPBE": 2.08}}, "segregation_energy_eV_negative_if_bound": {"r²SCAN": -0.18, "PBEsol": -0.23, "RPBE": -0.18}, "easiest_top_over_the_lowest_state_in_the_perfect_crystal_eV": {"r²SCAN": 1.98, "PBEsol": 1.96, "RPBE": 1.77}, "easiest_direction_less_the_perfect_crystal_eV": {"r²SCAN": -1.95, "PBEsol": -2.25, "RPBE": -1.9}, "agreement": "The methods agree on the sign. In r²SCAN, PBEsol and RPBE the activation energy is lower along the boundary. They span 0.35 eV, or 16% of the largest.", "with_the_segregation_energy_counted": {"about": "That difference plus the segregation energy is the change in the activation energy of the flux of Al, while it's dilute and in equilibrium with the perfect crystal. A strongly bound one soon fills its sites, and then gains less.", "easiest_direction_less_the_perfect_crystal_eV": {"r²SCAN": -2.13, "PBEsol": -2.48, "RPBE": -2.08}, "agreement": "The methods agree on the sign. In r²SCAN, PBEsol and RPBE that flux has a lower activation energy along the boundary. They span 0.40 eV, or 16% of the largest."}, "log10_rates": {"about": "The common logarithm of (kT/h) exp(−E/kT), per second, with that activation energy as E. The prefactor is assumed, and entropies and correlation are left out, so it may be off by a few powers of ten.", "at_100_C": {"easiest direction": {"r²SCAN": -16.3, "PBEsol": -16.7, "RPBE": -13.4, "spread": 3.3}, "perfect crystal": {"r²SCAN": -42.6, "PBEsol": -47.2, "RPBE": -39.1, "spread": 8.1}}, "at_400_C": {"easiest direction": {"r²SCAN": -3.0, "PBEsol": -3.2, "RPBE": -1.5, "spread": 1.7}, "perfect crystal": {"r²SCAN": -17.6, "PBEsol": -20.2, "RPBE": -15.7, "spread": 4.5}}}}, "structures": {"of": "Al as an interstitial, or on a site beside an interstitial Ir atom, at the boundary, relaxed in r²SCAN", "cell_A": [[7.69, 6.0794, 0.0], [-7.69, 6.0794, 0.0], [0.0, 0.0, 27.5599]], "boundary_at_z_A": 13.78, "symbols": "Ir Ir Ir Ir Ir Ir Ir Ir Ir Ir Ir Ir Ir Ir Ir Ir Ir Ir Ir Ir Ir Ir Ir Ir Ir Ir Ir Ir Ir Ir Ir Ir Ir Ir Ir Ir Ir Ir Ir Ir Ir Ir Ir Ir Ir Ir Ir Ir Ir Ir Ir Ir Ir Ir Ir Ir Ir Ir Ir Ir Ir Ir Ir Ir Ir Ir Ir Ir Ir Ir Ir Ir Ir Ir Ir Ir Ir Ir Ir Ir Ir Ir Ir Ir Ir Ir Ir Ir Ir Ir Ir Ir Ir Ir Ir Ir Ir Ir Ir Ir Ir Ir Ir Ir Ir Ir Ir Ir Ir Ir Ir Ir Ir Ir Ir Ir Ir Ir Ir Ir Ir Ir Ir Ir Ir Ir Ir Ir Ir Ir Ir Ir Ir Ir Ir Ir Ir Ir Ir Ir Ir Ir Ir Ir Ir Ir Ir Ir Ir Ir Ir Ir Ir Ir Ir Ir Ir Ir Ir Ir Ir Ir Ir Ir Ir Ir Ir Ir Ir Ir Ir Ir Ir Ir Ir Ir Al", "lowest_form_A": [[-0.96, 8.61, 0.59], [-2.88, 6.67, 1.09], [-0.96, 10.94, 1.81], [-0.96, 7.9, 25.75], [-2.88, 9.71, 26.47], [-0.96, 11.64, 26.97], [2.88, 2.53, 0.59], [0.96, 0.59, 1.09], [2.88, 4.87, 1.81], [2.88, 1.83, 25.75], [0.96, 3.63, 26.47], [2.88, 5.57, 26.97], [2.88, 8.61, 0.59], [0.96, 6.67, 1.09], [2.88, 10.94, 1.81], [2.88, 7.9, 25.75], [0.96, 9.71, 26.47], [2.88, 11.64, 26.97], [6.73, 8.61, 0.59], [4.81, 6.67, 1.09], [6.73, 10.94, 1.81], [6.73, 7.9, 25.75], [4.81, 9.71, 26.47], [6.73, 11.64, 26.97], [-2.88, 9.1, 2.31], [-0.96, 7.3, 2.9], [-2.88, 11.52, 3.53], [-0.96, 9.71, 4.17], [-2.89, 7.9, 4.74], [-0.96, 12.15, 5.34], [-2.88, 10.33, 5.96], [-0.97, 8.49, 6.58], [-2.89, 6.69, 7.16], [-0.96, 10.92, 7.78], [-2.9, 9.11, 8.42], [-0.97, 7.28, 8.99], [-2.89, 11.54, 9.55], [-0.92, 9.71, 10.16], [-0.97, 6.1, 11.39], [-2.68, 10.33, 11.92], [-0.96, 8.48, 12.66], [-2.76, 6.44, 13.19], [-2.78, 9.66, 14.39], [-0.96, 11.57, 14.93], [-2.88, 7.31, 15.57], [-0.94, 9.13, 16.15], [-2.89, 10.94, 16.74], [-0.96, 6.7, 17.34], [-2.89, 8.52, 17.98], [-0.96, 10.34, 18.56], [-2.89, 6.08, 19.15], [-0.97, 7.9, 19.77], [-2.88, 9.74, 20.4], [-0.96, 11.54, 20.97], [-2.88, 7.3, 21.59], [-0.96, 9.12, 22.22], [-2.88, 10.94, 22.82], [-0.96, 6.68, 23.38], [-2.88, 8.49, 24.03], [-0.96, 10.34, 24.66], [-2.88, 12.14, 25.25], [0.96, 3.02, 2.31], [2.88, 1.22, 2.91], [0.96, 5.45, 3.53], [2.88, 3.63, 4.18], [0.96, 1.82, 4.74], [2.88, 6.06, 5.35], [0.96, 4.25, 5.96], [2.88, 2.4, 6.6], [0.96, 0.61, 7.16], [2.88, 4.86, 7.76], [0.97, 3.04, 8.42], [2.88, 1.21, 9.04], [0.96, 5.46, 9.55], [2.88, 3.65, 10.25], [0.97, 1.8, 10.86], [2.88, 0.02, 11.48], [0.75, 4.25, 11.92], [2.88, 1.75, 13.85], [0.83, 0.37, 13.19], [0.86, 3.58, 14.39], [2.88, 5.57, 14.93], [0.95, 1.23, 15.57], [2.88, 3.1, 16.13], [0.96, 4.86, 16.74], [2.88, 0.63, 17.34], [0.96, 2.44, 17.98], [2.88, 4.25, 18.58], [0.96, 0.0, 19.15], [2.88, 1.82, 19.78], [0.96, 3.66, 20.4], [2.88, 5.47, 20.99], [0.96, 1.22, 21.59], [2.88, 3.03, 22.21], [0.96, 4.87, 22.82], [2.88, 0.6, 23.38], [0.96, 2.41, 24.03], [2.88, 4.26, 24.65], [0.96, 6.06, 25.25], [0.96, 9.1, 2.31], [2.88, 7.3, 2.91], [0.96, 11.53, 3.53], [2.88, 9.71, 4.17], [0.96, 7.9, 4.74], [2.88, 12.15, 5.35], [0.96, 10.33, 5.96], [2.88, 8.48, 6.57], [0.94, 6.7, 7.16], [2.88, 10.93, 7.78], [0.98, 9.11, 8.37], [2.88, 7.28, 8.97], [0.98, 11.55, 9.58], [2.88, 9.72, 10.21], [0.97, 7.86, 10.83], [2.88, 6.12, 11.41], [0.96, 10.28, 11.93], [2.88, 8.51, 12.67], [0.94, 6.57, 13.19], [0.96, 9.61, 14.37], [2.88, 11.47, 14.89], [0.96, 7.29, 15.62], [2.88, 9.11, 16.12], [0.96, 10.93, 16.72], [2.88, 6.71, 17.39], [0.96, 8.52, 17.99], [2.88, 10.33, 18.55], [0.97, 6.08, 19.18], [2.88, 7.91, 19.8], [0.96, 9.74, 20.4], [2.88, 11.54, 20.97], [0.96, 7.3, 21.6], [2.88, 9.11, 22.22], [0.96, 10.94, 22.82], [2.88, 6.68, 23.39], [0.96, 8.49, 24.03], [2.88, 10.34, 24.65], [0.96, 12.14, 25.25], [4.81, 9.1, 2.31], [6.73, 7.3, 2.9], [4.8, 11.53, 3.53], [6.73, 9.71, 4.17], [4.81, 7.9, 4.74], [6.72, 12.15, 5.34], [4.8, 10.33, 5.96], [6.74, 8.49, 6.58], [4.82, 6.7, 7.16], [6.72, 10.92, 7.78], [4.78, 9.11, 8.37], [6.74, 7.28, 8.99], [4.78, 11.55, 9.58], [6.68, 9.71, 10.16], [4.79, 7.86, 10.83], [6.73, 6.1, 11.39], [4.8, 10.28, 11.93], [6.72, 8.48, 12.66], [4.82, 6.58, 13.19], [4.81, 9.61, 14.37], [6.72, 11.57, 14.93], [4.8, 7.29, 15.62], [6.7, 9.13, 16.15], [4.8, 10.93, 16.72], [6.73, 6.7, 17.34], [4.8, 8.52, 17.99], [6.72, 10.34, 18.56], [4.8, 6.08, 19.18], [6.73, 7.9, 19.77], [4.81, 9.74, 20.4], [6.72, 11.54, 20.97], [4.81, 7.3, 21.6], [6.73, 9.12, 22.22], [4.8, 10.94, 22.82], [6.73, 6.68, 23.38], [4.8, 8.49, 24.03], [6.73, 10.34, 24.66], [4.81, 12.14, 25.25], [-2.9, 7.88, 10.86], [-4.81, 10.14, 12.96]], "top_of_the_easiest_route_A": [[-0.96, 8.61, 0.59], [-2.88, 6.67, 1.09], [-0.96, 10.94, 1.81], [-0.96, 7.9, 25.75], [-2.88, 9.71, 26.47], [-0.96, 11.64, 26.97], [2.88, 2.53, 0.59], [0.96, 0.59, 1.09], [2.88, 4.87, 1.81], [2.88, 1.83, 25.75], [0.96, 3.63, 26.47], [2.88, 5.57, 26.97], [2.88, 8.61, 0.59], [0.96, 6.67, 1.09], [2.88, 10.94, 1.81], [2.88, 7.9, 25.75], [0.96, 9.71, 26.47], [2.88, 11.64, 26.97], [6.73, 8.61, 0.59], [4.81, 6.67, 1.09], [6.73, 10.94, 1.81], [6.73, 7.9, 25.75], [4.81, 9.71, 26.47], [6.73, 11.64, 26.97], [-2.88, 9.1, 2.31], [-0.96, 7.3, 2.9], [-2.88, 11.54, 3.53], [-0.96, 9.72, 4.17], [-2.88, 7.9, 4.75], [-0.96, 12.16, 5.35], [-2.88, 10.35, 5.96], [-0.95, 8.51, 6.56], [-2.88, 6.72, 7.18], [-0.96, 10.95, 7.79], [-2.86, 9.14, 8.38], [-0.94, 7.31, 8.99], [-2.87, 11.6, 9.61], [-0.94, 9.73, 10.21], [-2.86, 7.87, 10.79], [-0.96, 6.16, 11.37], [-2.87, 10.26, 11.92], [-0.94, 8.51, 12.66], [-2.91, 6.65, 13.18], [-2.89, 9.51, 14.37], [-1.0, 11.46, 14.9], [6.74, 7.82, 13.89], [-0.99, 9.09, 16.16], [-2.9, 10.87, 16.71], [-0.98, 6.66, 17.34], [-2.9, 8.48, 17.99], [-0.98, 10.3, 18.56], [-2.88, 6.06, 19.17], [-0.98, 7.88, 19.79], [-2.9, 9.73, 20.4], [-0.96, 11.52, 20.96], [-2.89, 7.29, 21.61], [-0.97, 9.1, 22.22], [-2.89, 10.93, 22.8], [-0.97, 6.67, 23.39], [-2.89, 8.49, 24.03], [-0.96, 10.34, 24.65], [-2.88, 12.13, 25.24], [0.96, 3.02, 2.31], [2.88, 1.22, 2.9], [0.97, 5.46, 3.53], [2.89, 3.64, 4.17], [0.96, 1.83, 4.74], [2.89, 6.08, 5.34], [0.97, 4.27, 5.96], [2.88, 2.44, 6.57], [0.95, 0.63, 7.16], [2.9, 4.88, 7.78], [0.98, 3.06, 8.38], [2.88, 1.23, 8.97], [0.98, 5.49, 9.55], [2.91, 3.65, 10.17], [0.94, 1.82, 10.82], [2.87, 0.13, 11.34], [1.08, 4.23, 11.89], [2.86, 2.46, 12.64], [1.09, 0.42, 13.17], [1.0, 3.6, 14.34], [2.87, 5.46, 14.92], [0.98, 1.21, 15.57], [2.86, 3.05, 16.13], [0.93, 4.85, 16.73], [2.88, 0.6, 17.31], [0.97, 2.41, 18.0], [2.87, 4.23, 18.55], [0.94, -0.02, 19.18], [2.88, 1.79, 19.77], [0.95, 3.64, 20.4], [2.87, 5.44, 20.96], [0.95, 1.2, 21.6], [2.88, 3.02, 22.21], [0.95, 4.85, 22.82], [2.88, 0.59, 23.39], [0.96, 2.4, 24.03], [2.88, 4.26, 24.66], [0.96, 6.06, 25.25], [0.96, 9.1, 2.3], [2.89, 7.31, 2.91], [0.96, 11.54, 3.53], [2.88, 9.72, 4.18], [0.97, 7.91, 4.74], [2.88, 12.16, 5.35], [0.96, 10.34, 5.96], [2.9, 8.5, 6.59], [0.98, 6.72, 7.16], [2.88, 10.94, 7.76], [0.95, 9.12, 8.38], [2.91, 7.31, 9.04], [0.95, 11.56, 9.57], [2.86, 9.75, 10.12], [1.02, 7.88, 10.9], [2.89, 6.1, 11.45], [0.99, 10.3, 11.97], [2.82, 8.15, 13.3], [0.86, 6.46, 13.19], [0.86, 9.64, 14.4], [2.89, 11.49, 14.82], [0.9, 7.27, 15.59], [2.79, 9.09, 16.13], [0.96, 10.93, 16.72], [2.86, 6.68, 17.34], [0.93, 8.49, 17.99], [2.87, 10.32, 18.56], [0.95, 6.05, 19.19], [2.87, 7.88, 19.78], [0.95, 9.72, 20.4], [2.88, 11.52, 20.98], [0.96, 7.29, 21.6], [2.88, 9.1, 22.22], [0.96, 10.93, 22.82], [2.88, 6.67, 23.38], [0.96, 8.48, 24.03], [2.88, 10.34, 24.66], [0.96, 12.14, 25.25], [4.81, 9.1, 2.31], [6.73, 7.3, 2.91], [4.81, 11.53, 3.54], [6.73, 9.72, 4.18], [4.81, 7.91, 4.75], [6.74, 12.16, 5.34], [4.81, 10.34, 5.97], [6.73, 8.5, 6.59], [4.81, 6.7, 7.17], [6.74, 10.96, 7.76], [4.82, 9.14, 8.44], [6.71, 7.31, 9.05], [4.81, 11.54, 9.59], [6.77, 9.76, 10.14], [4.83, 7.99, 11.0], [6.75, 6.08, 11.46], [3.89, 10.28, 12.38], [6.35, 9.97, 12.65], [4.76, 6.36, 13.2], [4.78, 9.59, 14.59], [6.68, 11.51, 14.86], [4.8, 7.22, 15.62], [6.77, 9.13, 16.19], [4.79, 10.92, 16.78], [6.73, 6.66, 17.36], [4.79, 8.49, 17.99], [6.72, 10.31, 18.59], [4.79, 6.07, 19.14], [6.72, 7.88, 19.78], [4.8, 9.73, 20.4], [6.72, 11.53, 21.0], [4.8, 7.28, 21.6], [6.72, 9.1, 22.22], [4.8, 10.94, 22.82], [6.72, 6.67, 23.38], [4.8, 8.48, 24.02], [6.73, 10.34, 24.66], [4.8, 12.13, 25.25], [-2.89, 7.25, 15.59]]}, "run_times": ["search for forms and paths on the learned potential PET-MAD, 27 runs (107 to 177 atoms): 2 to 2,047 s each on 8 vCPUs (AMD EPYC, Intel Xeon).", "search for forms and paths on the learned potential PET-MAD, 3 runs (175 to 177 atoms): 44 to 7,366 s each on 16 vCPUs (Intel Xeon).", "force constants on the learned potential PET-MAD, from which DFT's optimiser starts, 34 runs (175 to 177 atoms): 52 to 242 s each on 8 vCPUs (AMD EPYC, Intel Xeon).", "r²SCAN relaxations of forms, paths and saddles in the DFT code, 42 runs (175 to 177 atoms): 17 to 182 s each on one H100.", "r²SCAN single point, with a search for lower electronic states, in the DFT code, 26 runs (108 to 177 atoms): 49 to 78 s each on one H100.", "PBEsol stresses of the perfect crystal, for its lattice, in the DFT code (1 atoms): 5 s on 16 vCPUs (AMD EPYC).", "PBEsol single point, with a search for lower electronic states, in the DFT code, 9 runs (175 to 177 atoms): 27 to 38 s each on one H100.", "RPBE stresses of the perfect crystal, for its lattice, in the DFT code (1 atoms): 5 s on 16 vCPUs (AMD EPYC).", "RPBE single point, with a search for lower electronic states, in the DFT code, 9 runs (175 to 177 atoms): 27 to 37 s each on one H100.", "r²SCAN single point, with a search for lower electronic states, in the DFT code, 2 runs (108 to 176 atoms): 49 to 62 s each on one H200.", "PBEsol single point, with a search for lower electronic states, in the DFT code (176 atoms): 26 s on one H200.", "RPBE single point, with a search for lower electronic states, in the DFT code (176 atoms): 26 s on one H200.", "r²SCAN relaxations of forms, paths and saddles in the DFT code, 5 runs (107 to 108 atoms): 408 to 703 s each on 8 vCPUs (AMD EPYC 9755).", "PBEsol single point, with a search for lower electronic states, in the DFT code, 4 runs (107 to 108 atoms): 197 to 226 s each on 8 vCPUs (AMD EPYC, AMD EPYC 9755).", "RPBE single point, with a search for lower electronic states, in the DFT code, 4 runs (107 to 108 atoms): 204 to 258 s each on 8 vCPUs (AMD EPYC, AMD EPYC 9755).", "r²SCAN single point, with a search for lower electronic states, in the DFT code, 4 runs (107 atoms): 439 to 710 s each on 16 vCPUs (AMD EPYC, AMD EPYC 9755, Intel Xeon, Intel Xeon 6975P-C)."]}